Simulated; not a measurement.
{"material": "F-43m BeS(110) on Pm-3m TlBr(110)", "family": "junctions of semiconductors and insulators", "design": {"substrate": "TlBr", "film": "BeS", "fit": 1}, "method": "One abrupt interface between two stoichiometric slabs in vacuum, at 0 K, with the film strained to the substrate. Indices are on the axes of each space group's standard setting. Each crystal was relaxed beforehand in r²SCAN+rVV10 in VASP. The learned potential PET-MAD ranked its faces and endings, and with D3 chose the arrangement, and but for magnetic metals and some other magnets set the film's thinning and inner displacements and each slab's far face, which DFT holds as they are. r²SCAN+rVV10 in our DFT code (PAW, 480 eV, dipole correction) relaxed up to 6 Å on each side of the interface, and the same atoms of each slab alone, for up to three pairs of endings. The values are those of the pair with the highest work of separation less the cost of its two cuts, which is the potential's less what the bare slabs gain in DFT. Band edges are those of the unstrained bulk crystals in HSE06, plus any spin–orbit shift, lined up by the atoms' potentials in each slab's middle, and followed to the interface along any field there. The spin–orbit shifts of TlBr are HSE06's own, on that build. They're how far the whole zone's edges move, against the mean potential, when the coupling is turned on.", "check_against_measurements": {"summary": "The valence offsets were compared with published measurements on 103 pairs, whatever face was measured, and the conduction offsets on 40, many of them derived from measured gaps. They were 0.91 and 0.93 eV off (root mean square). Half of the valence offsets were within 0.38 eV, but 19 missed by over 1 eV, and the worst by 3.9 eV. Sorted afterwards, those with a face that is said to be made neutral by a partly filled plane, or with a warning of a field, did no better than predicting no change, and those with a gap of over 6 eV were about 1.2 eV off. The work and the dipole are unchecked. About a fifth of the library was added after this comparison: most of its magnets, ordered alloys and semimetals, every crystal of over 24 atoms, and those with Pr, Nd or a noble gas.", "properties": {"valence offset": {"bar": "missed, with a mean error in a change of 0.92 eV, against a bar of 0.35 and 1.76 for predicting no change", "least_change_taken_as_resolved": "0.95 eV"}, "conduction offset": {"bar": "missed, with a mean error in a change of 0.70 eV, against a bar of 0.35 and 1.42 for predicting no change", "least_change_taken_as_resolved": "0.95 eV"}}}, "known_limit": "Our DFT code often warns that a k-mesh, which is shifted off Γ, lacks the crystal's symmetry. For 107 bulk crystals with that warning, the HSE06 gaps were within 0.1 eV of VASP's. Its effect on the slabs is untested.", "warnings": ["Nothing tests how far the two crystals would react in time, or whether this interface could be grown. Other faces, endings or oxygen contents can give very different values."], "caution": "Some of these results are doubtful; see the notes after them.", "substrate": {"formula": "TlBr", "space_group": "Pm-3m", "lattice_lengths_A": [3.952, 3.952, 3.952], "face": "(110)", "cells_in_the_ending": 1, "outer_planes_before_relaxing": "TlBr, TlBr at 2.8 Å", "on_the_relaxed_bare_face": "each element's outermost atom lies at a depth of 0.0 Å for Br and 0.1 Å for Tl", "hse06_gap_eV": 1.81, "r2scan_rvv10_gap_without_spin_orbit_coupling_eV": 2.19, "spin_orbit_coupling_included": true, "bare_ionisation_energy_eV": 5.91, "bare_electron_affinity_eV": 4.1}, "film": {"formula": "BeS", "space_group": "F-43m", "lattice_lengths_A": [4.865, 4.865, 4.865], "face": "(110)", "cells_in_the_ending": 1, "outer_planes_before_relaxing": "BeS, BeS at 1.7 Å", "on_the_relaxed_bare_face": "each element's outermost atom lies at a depth of 0.0 Å for S and 0.5 Å for Be", "note": "The lattice lengths are the unstrained crystal's, and the bare levels the strained film's.", "hse06_gap_eV": 4.08, "r2scan_rvv10_gap_without_spin_orbit_coupling_eV": 3.53, "spin_orbit_coupling_included": false, "bare_ionisation_energy_eV": 7.15, "bare_electron_affinity_eV": 3.07}, "fit": "4 cells of BeS(110) on 3 of TlBr(110), with [1-10] along [1-11], in 66.3 Å² and 130 atoms; the film is strained by −0.5% and −0.5% in the plane and +0.4% along its normal", "values": {"valence_offset_eV": -0.17, "conduction_offset_eV": 2.11, "work_of_separation_J_per_m2": 0.35, "shortest_distance_across_A": 2.24, "interface_dipole_eV": 1.07, "alignment": "straddling (type I), with the lower conduction edge in TlBr and the higher valence edge in TlBr"}, "standard_errors": {}, "definitions": {"valence_offset_eV": "The film's valence edge less the substrate's.", "conduction_offset_eV": "The film's conduction edge less the substrate's.", "work_of_separation_J_per_m2": "The energy to part the interface into two relaxed slabs, with the film still strained.", "shortest_distance_across_A": "The shortest distance between an atom of the substrate and one of the film.", "interface_dipole_eV": "How far joining raises the film's levels against the substrate's, from where a common vacuum level puts them."}, "search": ["the learned potential PET-MAD, with D3's dispersion, relaxed 32 placings, and has a work of separation of 0.40 J/m² for this one", "TlBr ends, before relaxing and in one cell of its face, in TlBr, TlBr at 2.8 Å", "BeS ends, before relaxing and in one cell of its face, in BeS, BeS at 1.7 Å"], "other_endings": [], "bonding": "shortest distance across 2.24 Å (Be–Br, the film's atom first); contacts within 1.17 times their covalent radii and 0.7 Å of both atoms' shortest: Be–Br 3.0 per nm² at 2.24–2.25 Å", "structure": {"cell_A": [[3.952, 5.589, 0.0], [-7.905, 5.589, 0.0], [0.0, 0.0, 50.4]], "symbols": "Tl Br Tl Br Tl Br Tl Br Tl Br Tl Br Tl Br Tl Br Tl Br Tl Br Tl Br Tl Br Tl Br Tl Br Tl Br Tl Br Tl Br Tl Br Tl Br Tl Br Tl Br Be S Be S Be S Be S Be S Be S Be S Be S Be S Be S Be S Be S Be S Be S Be S Be S Be S Be S Be S Be S Be S Be S Be S Be S Be S Be S Be S Be S Be S Be S Be S Be S Be S Be S Be S Be S Be S Be S Be S Be S Be S Be S Be S Be S", "substrate_atoms": 42, "positions_from_the_learned_potential_A": [[3.94, 5.58, 6.54], [-1.99, 8.39, 6.54], [-3.96, 8.39, 9.29], [-5.94, 5.59, 9.28], [-3.95, 5.59, 12.16], [-1.98, 8.38, 12.16], [-3.95, 8.38, 14.96], [-1.98, 5.59, 14.96], [-3.95, 5.59, 17.75], [-1.98, 8.38, 17.75], [-3.94, 8.27, 20.46], [-1.97, 5.53, 20.87], [-3.48, 6.23, 24.15], [-2.37, 9.89, 24.7], [-0.02, 5.58, 6.54], [1.96, 2.8, 6.54], [-0.01, 2.8, 9.29], [1.97, 5.59, 9.28], [0.0, 0.0, 12.16], [1.98, 2.79, 12.16], [0.0, 2.79, 14.96], [-5.93, 5.59, 14.96], [0.0, 0.0, 17.75], [-5.93, 8.38, 17.75], [0.09, 2.98, 20.49], [-5.93, 5.49, 20.55], [-0.18, 0.49, 23.07], [-5.72, 8.5, 23.1], [-3.97, 5.58, 6.54], [-1.99, 2.8, 6.54], [-0.01, 8.39, 9.29], [-1.99, 5.59, 9.28], [0.0, 5.59, 12.16], [-1.98, 2.79, 12.16], [-3.95, 2.79, 14.96], [1.98, 5.59, 14.96], [0.0, 5.59, 17.75], [-1.98, 2.79, 17.75], [0.02, 8.36, 20.72], [1.93, 5.6, 20.36], [0.09, 4.23, 24.79], [1.19, 7.38, 24.46], [-3.63, 10.79, 43.37], [-3.41, 4.35, 43.86], [-4.34, 5.0, 42.1], [-2.37, 9.9, 42.04], [-3.36, 10.6, 40.31], [-3.37, 4.31, 40.34], [-4.35, 5.0, 38.61], [-2.37, 9.9, 38.61], [-3.36, 10.59, 36.89], [-3.36, 4.31, 36.89], [-4.35, 5.0, 35.16], [-2.37, 9.9, 35.16], [-3.36, 10.59, 33.43], [-3.36, 4.31, 33.43], [-4.35, 5.0, 31.71], [-2.37, 9.9, 31.71], [-3.36, 10.59, 29.99], [-3.36, 4.31, 29.99], [-4.37, 4.99, 28.27], [-2.39, 9.91, 28.26], [-3.37, 10.62, 26.53], [-3.38, 4.35, 26.56], [0.32, 8.0, 43.37], [0.54, 1.55, 43.86], [-0.39, 2.21, 42.1], [1.58, 7.1, 42.04], [0.59, 7.8, 40.31], [0.59, 1.52, 40.34], [-0.39, 2.21, 38.61], [1.58, 7.1, 38.61], [0.59, 7.8, 36.89], [0.59, 1.51, 36.89], [-0.39, 2.21, 35.16], [1.58, 7.1, 35.16], [0.59, 7.8, 33.43], [0.59, 1.51, 33.43], [-0.39, 2.21, 31.71], [1.58, 7.1, 31.71], [0.6, 7.8, 29.97], [0.58, 1.51, 29.98], [-0.41, 2.16, 28.23], [1.56, 7.12, 28.21], [0.49, 7.86, 26.51], [0.57, 1.55, 26.47], [-5.61, 8.0, 43.37], [-1.44, 7.14, 43.86], [-2.37, 7.8, 42.1], [-4.34, 7.1, 42.04], [-5.34, 7.8, 40.31], [-1.39, 7.11, 40.34], [-2.37, 7.8, 38.61], [-4.35, 7.1, 38.61], [-5.33, 7.8, 36.89], [-1.38, 7.1, 36.89], [-2.37, 7.8, 35.16], [-4.35, 7.1, 35.16], [-5.33, 7.8, 33.43], [-1.38, 7.1, 33.43], [-2.37, 7.8, 31.71], [-4.35, 7.1, 31.71], [-5.35, 7.81, 30.02], [-1.38, 7.11, 29.99], [-2.37, 7.82, 28.26], [-4.35, 7.1, 28.3], [-5.59, 7.99, 26.98], [-1.45, 7.09, 26.53], [-1.66, 5.2, 43.37], [2.52, 4.35, 43.86], [1.59, 5.0, 42.1], [-0.39, 4.31, 42.04], [-1.38, 5.01, 40.31], [2.56, 4.31, 40.34], [1.58, 5.0, 38.61], [-0.4, 4.31, 38.61], [-1.38, 5.0, 36.89], [2.57, 4.31, 36.89], [1.58, 5.0, 35.16], [-0.4, 4.31, 35.16], [-1.38, 5.0, 33.43], [2.57, 4.31, 33.43], [1.58, 5.0, 31.71], [-0.4, 4.31, 31.71], [-1.39, 5.01, 30.02], [2.57, 4.32, 29.99], [1.62, 5.03, 28.25], [-0.36, 4.28, 28.32], [-1.65, 5.19, 27.08], [2.54, 4.33, 26.52]], "relaxed_positions_A": [[3.94, 5.58, 6.54], [-1.99, 8.39, 6.54], [-3.96, 8.39, 9.29], [-5.94, 5.59, 9.28], [-3.95, 5.59, 12.16], [-1.98, 8.38, 12.16], [-3.95, 8.38, 14.96], [-1.98, 5.59, 14.96], [-3.95, 5.59, 17.75], [-1.98, 8.38, 17.75], [-3.93, 8.28, 20.45], [-1.97, 5.54, 20.88], [-3.48, 6.21, 24.1], [-2.35, 9.87, 24.66], [-0.02, 5.58, 6.54], [1.96, 2.8, 6.54], [-0.01, 2.8, 9.29], [1.97, 5.59, 9.28], [0.0, 0.0, 12.16], [1.98, 2.79, 12.16], [0.0, 2.79, 14.96], [-5.93, 5.59, 14.96], [0.0, 0.0, 17.75], [-5.93, 8.38, 17.75], [0.08, 2.97, 20.47], [-5.92, 5.49, 20.54], [-0.17, 0.48, 23.05], [-5.72, 8.5, 23.09], [-3.97, 5.58, 6.54], [-1.99, 2.8, 6.54], [-0.01, 8.39, 9.29], [-1.99, 5.59, 9.28], [0.0, 5.59, 12.16], [-1.98, 2.79, 12.16], [-3.95, 2.79, 14.96], [1.98, 5.59, 14.96], [0.0, 5.59, 17.75], [-1.98, 2.79, 17.75], [0.03, 8.36, 20.73], [1.92, 5.62, 20.37], [0.09, 4.25, 24.72], [1.18, 7.39, 24.41], [-3.64, 10.79, 43.37], [-3.41, 4.35, 43.87], [-4.35, 5.01, 42.11], [-2.37, 9.9, 42.05], [-3.36, 10.6, 40.32], [-3.37, 4.31, 40.35], [-4.35, 5.0, 38.62], [-2.38, 9.9, 38.62], [-3.36, 10.59, 36.89], [-3.36, 4.31, 36.89], [-4.35, 5.0, 35.17], [-2.38, 9.9, 35.17], [-3.36, 10.59, 33.44], [-3.36, 4.31, 33.44], [-4.35, 5.0, 31.71], [-2.38, 9.9, 31.71], [-3.36, 10.59, 29.99], [-3.37, 4.31, 30.0], [-4.37, 4.99, 28.26], [-2.39, 9.91, 28.25], [-3.37, 10.62, 26.52], [-3.38, 4.35, 26.55], [0.31, 8.0, 43.37], [0.54, 1.55, 43.87], [-0.39, 2.21, 42.11], [1.58, 7.1, 42.05], [0.59, 7.8, 40.32], [0.58, 1.52, 40.35], [-0.4, 2.21, 38.62], [1.58, 7.1, 38.62], [0.59, 7.8, 36.89], [0.59, 1.51, 36.89], [-0.4, 2.21, 35.17], [1.58, 7.1, 35.17], [0.59, 7.8, 33.44], [0.59, 1.51, 33.44], [-0.4, 2.21, 31.71], [1.58, 7.1, 31.71], [0.6, 7.8, 29.97], [0.58, 1.51, 29.98], [-0.41, 2.17, 28.21], [1.56, 7.12, 28.2], [0.49, 7.86, 26.5], [0.56, 1.55, 26.46], [-5.61, 8.0, 43.37], [-1.44, 7.14, 43.87], [-2.37, 7.8, 42.11], [-4.35, 7.1, 42.05], [-5.34, 7.8, 40.32], [-1.39, 7.11, 40.35], [-2.37, 7.8, 38.62], [-4.35, 7.1, 38.62], [-5.34, 7.8, 36.89], [-1.39, 7.1, 36.89], [-2.37, 7.8, 35.17], [-4.35, 7.1, 35.17], [-5.34, 7.8, 33.44], [-1.39, 7.1, 33.44], [-2.37, 7.8, 31.71], [-4.35, 7.1, 31.71], [-5.35, 7.81, 30.02], [-1.39, 7.11, 29.99], [-2.37, 7.82, 28.25], [-4.35, 7.1, 28.3], [-5.6, 7.98, 26.96], [-1.46, 7.09, 26.52], [-1.66, 5.2, 43.37], [2.51, 4.35, 43.87], [1.58, 5.01, 42.11], [-0.4, 4.31, 42.05], [-1.39, 5.01, 40.32], [2.56, 4.31, 40.35], [1.58, 5.0, 38.62], [-0.4, 4.31, 38.62], [-1.38, 5.0, 36.89], [2.56, 4.31, 36.89], [1.58, 5.0, 35.17], [-0.4, 4.31, 35.17], [-1.38, 5.0, 33.44], [2.56, 4.31, 33.44], [1.58, 5.0, 31.71], [-0.4, 4.31, 31.71], [-1.39, 5.01, 30.02], [2.56, 4.32, 29.99], [1.62, 5.03, 28.24], [-0.36, 4.28, 28.31], [-1.64, 5.18, 27.05], [2.54, 4.33, 26.5]], "largest_force_eV_per_A": 0.023}, "notes_on_the_results": {"warnings": ["The joined cell has rearranged, moving an atom of Br in TlBr by 2.0 Å, and another search could end elsewhere.", "The crystals have begun to react or mix, and the values include that. These atoms have lost at least half of their shortest bonds to their own crystal, and are bonded to the other: 1 Br of TlBr (from Tl to Be).", "The comparison with measurements had no search of the whole zone, and took every spin–orbit shift from r²SCAN, so it doesn't test how the edges of TlBr are found here."]}, "run_times": ["structure search with the learned potential PET-MAD and D3 (130 atoms): 234 s on 16 vCPUs (Intel Xeon).", "r²SCAN+rVV10 potentials and edges of a bulk crystal in our DFT code, 2 runs (2 atoms): 4 to 5 s each on 16 vCPUs (AMD EPYC, Intel Xeon).", "HSE06 band edges of a bulk crystal in our DFT code, 2 runs (2 atoms): 5 to 6 s each on 16 vCPUs (AMD EPYC).", "r²SCAN+rVV10 relaxation of a slab in our DFT code, 3 runs (42 to 130 atoms): 22 to 119 s each on 16 vCPUs (AMD EPYC, Intel Xeon).", "r²SCAN+rVV10 single point of a slab in our DFT code, 3 runs (42 to 130 atoms): 14 to 111 s each on 16 vCPUs (AMD EPYC, Intel Xeon).", "HSE06 band edges of TlBr, at listed points and over the zone, in our DFT code (2 atoms): 7 s on 16 vCPUs (AMD EPYC).", "HSE06 band edges of TlBr over the zone, without and with spin–orbit coupling, each started from r²SCAN, in our DFT code (2 atoms): 58 s on 16 vCPUs (Intel Xeon).", "HSE06 band edges of BeS, at listed points and over the zone, in our DFT code (2 atoms): 8 s on 16 vCPUs (AMD EPYC)."]}